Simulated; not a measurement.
{"formula": "Sr3PtGa10O20", "space_group": "C2/m", "property": "elastic stiffness", "method": {"name": "r²SCAN, from the stresses under strains of about 1% with the atoms relaxed, at 0 K", "program": "dft", "known_error": "In our tests of r²SCAN on semiconductors and insulators without moments, the bulk modulus was typically 6% from the measured one (167 crystals), and the shear modulus 4%, mostly too high (57)."}, "notes": ["The constants are the independent ones, in Voigt's notation, with x along a and y in the plane of a and b.", "The first three moduli are a polycrystal's, as Hill's means of Reuss's and Voigt's bounds, and they give the sound speeds and the Debye temperature. The hydrostatic bulk modulus is a single crystal's, in the limit of zero pressure. The minimum conductivity is Cahill's estimate of what vibrations alone would carry in the same solid fully disordered, at high temperature, and isn't the crystal's.", "An elastically stable crystal can still have unstable vibrations.", "The values leave out spin–orbit coupling.", "The remaining notes are on the crystal's structure and ground state.", "In our tests on compounds of Rh, Ir, Pd, Pt or Au with oxygen or a halogen, the gap in r²SCAN was typically 30 to 50% narrower than HSE06's, which may itself be too wide."], "structure": {"cell": {"a": 15.5, "b": 11.626, "c": 5.178, "beta": 108.96}, "sites": [["Sr", "2a", 0, 0, 0], ["Sr", "4i", 0.2746, 0, 0.2929], ["Pt", "2b", 0, 0.5, 0], ["Ga", "4h", 0, 0.3664, 0.5], ["Ga", "8j", 0.1386, 0.283, 0.1673], ["Ga", "8j", 0.1424, 0.136, 0.6543], ["O", "4i", 0.0946, 0, 0.4933], ["O", "4i", 0.4327, 0, 0.5993], ["O", "8j", 0.0756, 0.3813, 0.8865], ["O", "8j", 0.08, 0.2522, 0.4223], ["O", "8j", 0.1409, 0.1404, 0.009], ["O", "8j", 0.2406, 0.3627, 0.3498]], "relaxed_in": "r²SCAN", "starting_structure": "a guess, made by putting other elements into another crystal's structure, and relaxing or resizing it with learned potentials"}, "values": {"bulk_modulus_GPa": 107, "shear_modulus_GPa": 51.1, "young_modulus_GPa": 132, "poisson_ratio": 0.29, "elastically_stable": true, "elastic_constants_GPa": {"C11": 141, "C12": 61.1, "C13": 72.8, "C22": 197, "C23": 85.6, "C33": 214, "C44": 65.3, "C55": 54.5, "C66": 33.7, "C15": 7.7, "C25": 10.9, "C35": -3.9, "C46": 1.2}, "density_g_per_cm3": 5.55, "hydrostatic_bulk_modulus_GPa": 104, "bulk_modulus_bounds_GPa": [104, 110], "shear_modulus_bounds_GPa": [49.3, 52.9], "universal_anisotropy_index": 0.43, "bulk_over_shear_modulus": 2.09, "young_moduli_along_x_y_z_GPa": [109, 152, 158], "linear_compressibilities_along_x_y_z_per_TPa": [5.01, 2.79, 1.83], "longitudinal_sound_speed_km_per_s": 5.62, "transverse_sound_speed_km_per_s": 3.03, "mean_sound_speed_km_per_s": 3.39, "debye_temperature_K": 429, "minimum_lattice_thermal_conductivity_W_per_m_K": 1.2}, "ground_state": {"method": "r²SCAN", "program": "dft", "energy_above_hull_meV_per_atom": 0, "magnetic_order": "none"}, "run_times": {"this_property": ["r²SCAN relaxation in a fixed cell for the elastic constants, 9 runs (34 atoms, 45 k-points): from 16 s to 71 s (both of those: 5 steps) on 16 vCPUs, summing to 6.2 min."]}}